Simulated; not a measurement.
{"series": "Single impacts of Ar at 75 eV on bare Ru(0001), along the normal", "what_changes": "the aim", "about": "These values are gathered from the members' own records, and the series may have further members that aren't given here. A pair of members is compared in the methods that have both. The methods disagree on it if two put it in opposite orders, each by more than any stated margin, and it's otherwise too close to tell if one is within that margin. Signs are counted likewise. A percentage is null where the mean size is within the margin. Agreement between methods doesn't show that they're right.", "quantities": [{"quantity": "the share of its energy that the projectile takes away, in %", "methods_and_checks": ["Each value is from one trajectory of a neutral atom into a slab at rest, by Born–Oppenheimer dynamics in VASP in the functional that is named. In r²SCAN this method passed our check against measured scattering and trapping of noble gases on Pt and W, which doesn't test damage or sputtering. The periodic cells are small, which can change what leaves and the damage. Such cells were tested against much larger ones with Ar, on a learned potential. Where either cell lost an atom off its top, both lost as many in about 70%. The counts of broken bonds differed by 28% of their mean. Bonds are judged by distance."], "members": [{"member": "a point 0.1 Å from the highest Ru atom", "note": "In r²SCAN: The Ar is reflected, and keeps 18.42 eV (24.6% of its energy). Nothing else leaves within 564 fs. Once relaxed, atoms of the slab that have moved by over 1 Å: 3 Ru (the deepest began 2.0 Å beneath the host's top), of which 1 took a like atom's place. The furthest move is 3.93 Å. Bonds between its remaining atoms that are broken: 20 Ru–Ru. New ones: 7 Ru–Ru (2.37 to 3.09 Å). Its own record lists a doubt.", "r²SCAN": 24.6}, {"member": "a point 0.1 Å from the middle of the widest gap between the top atoms", "note": "In r²SCAN: The Ar is reflected, and keeps 8.80 eV (11.7% of its energy). Nothing else leaves within 700 fs. Once relaxed, atoms of the slab that have moved by over 1 Å: 1 Ru (it began level with the host's top). The furthest move is 5.87 Å. Bonds between its remaining atoms that are broken: 9 Ru–Ru. New ones: 3 Ru–Ru (2.32 to 2.34 Å). Its own record lists a doubt.", "r²SCAN": 11.7}, {"member": "point 1 of an evenly scattered sequence", "note": "In r²SCAN: The Ar is reflected, and keeps 15.03 eV (20.0% of its energy). Nothing else leaves within 573 fs. Once relaxed, atoms of the slab that have moved by over 1 Å: 6 Ru (the deepest began 2.0 Å beneath the host's top), of which 4 took a like atom's place. The furthest move is 3.55 Å. Bonds between its remaining atoms that are broken: 32 Ru–Ru. New ones: 17 Ru–Ru (2.36 to 2.87 Å). Its own record lists a doubt.", "r²SCAN": 20.0}]}, {"quantity": "the projectile's greatest depth beneath the host's highest atom, in Å", "methods_and_checks": ["Each value is from one trajectory of a neutral atom into a slab at rest, by Born–Oppenheimer dynamics in VASP in the functional that is named. In r²SCAN this method passed our check against measured scattering and trapping of noble gases on Pt and W, which doesn't test damage or sputtering."], "members": [{"member": "a point 0.1 Å from the highest Ru atom", "note": "Its own record lists a doubt.", "r²SCAN": -1.08}, {"member": "a point 0.1 Å from the middle of the widest gap between the top atoms", "note": "Its own record lists a doubt.", "r²SCAN": 0.93}, {"member": "point 1 of an evenly scattered sequence", "note": "Its own record lists a doubt.", "r²SCAN": -0.41}]}, {"quantity": "the greatest kinetic energy of any of the slab's atoms, in eV", "methods_and_checks": ["Each value is from one trajectory of a neutral atom into a slab at rest, by Born–Oppenheimer dynamics in VASP in the functional that is named. In r²SCAN this method passed our check against measured scattering and trapping of noble gases on Pt and W, which doesn't test damage or sputtering."], "members": [{"member": "a point 0.1 Å from the highest Ru atom", "note": "Its own record lists a doubt.", "r²SCAN": 51.92}, {"member": "a point 0.1 Å from the middle of the widest gap between the top atoms", "note": "Its own record lists a doubt.", "r²SCAN": 36.98}, {"member": "point 1 of an evenly scattered sequence", "note": "Its own record lists a doubt.", "r²SCAN": 26.07}]}, {"quantity": "the potential energy at the step with the greatest force on the projectile, in eV", "methods_and_checks": ["Single points in VASP on structures from one r²SCAN trajectory for each member, counted from the slab at rest and the projectile far away. All the methods share those structures, and what an impact leaves is partly chance, so their agreement doesn't make a jump between members a trend. No such energy has been checked against a measurement."], "members": [{"member": "a point 0.1 Å from the highest Ru atom", "note": "Its own record lists a doubt.", "r²SCAN": 55.27, "r²SCAN+rVV10": 55.07, "PBEsol": 54.17, "RPBE": 56.18}, {"member": "a point 0.1 Å from the middle of the widest gap between the top atoms", "note": "Its own record lists a doubt.", "r²SCAN": 44.99, "r²SCAN+rVV10": 44.72, "PBEsol": 43.66, "RPBE": 46.54}, {"member": "point 1 of an evenly scattered sequence", "note": "Its own record lists a doubt.", "r²SCAN": 37.42, "r²SCAN+rVV10": 37.21, "PBEsol": 36.36, "RPBE": 38.41}], "agreement": {"margin": 0.2, "all methods": {"on_each_member's_sign": {"agree": 3, "disagree": 0}, "on_each_pair's_order": {"agree": 3, "disagree": 0}}, "r²SCAN+rVV10 against r²SCAN": {"on_each_member's_sign": {"agree": 3, "disagree": 0}, "on_each_pair's_order": {"agree": 3, "disagree": 0}, "mean_difference": -0.227, "mean_absolute_difference_as_percent_of_the_mean_size": 0.5, "mean_absolute_difference_in_changes_between_members_as_percent_of_their_mean_size": 0.4}, "PBEsol against r²SCAN": {"on_each_member's_sign": {"agree": 3, "disagree": 0}, "on_each_pair's_order": {"agree": 3, "disagree": 0}, "mean_difference": -1.16, "mean_absolute_difference_as_percent_of_the_mean_size": 2.5, "mean_absolute_difference_in_changes_between_members_as_percent_of_their_mean_size": 1.5}, "RPBE against r²SCAN": {"on_each_member's_sign": {"agree": 3, "disagree": 0}, "on_each_pair's_order": {"agree": 3, "disagree": 0}, "mean_difference": 1.15, "mean_absolute_difference_as_percent_of_the_mean_size": 2.5, "mean_absolute_difference_in_changes_between_members_as_percent_of_their_mean_size": 3.6}}}, {"quantity": "the lasting energy of the relaxed slab and of all that left it, in eV", "methods_and_checks": ["Single points in VASP on structures from one r²SCAN trajectory for each member, counted from the slab at rest and the projectile far away. All the methods share those structures, and what an impact leaves is partly chance, so their agreement doesn't make a jump between members a trend. No such energy has been checked against a measurement. The periodic cells are small, which can change what leaves and the damage. Such cells were tested against much larger ones with Ar, on a learned potential. Where either cell lost an atom off its top, both lost as many in about 70%. The counts of broken bonds differed by 28% of their mean. Bonds are judged by distance."], "members": [{"member": "a point 0.1 Å from the highest Ru atom", "note": "One k-point couples the damage to its periodic images, so each method's value includes -0.51 eV, by which a shifted 2×2 mesh changes r²SCAN's on the same structures. Its own record lists a doubt.", "r²SCAN": 5.93, "r²SCAN+rVV10": 6.21, "PBEsol": 6.5, "RPBE": 5.43}, {"member": "a point 0.1 Å from the middle of the widest gap between the top atoms", "note": "One k-point couples the damage to its periodic images, so each method's value includes -0.54 eV, by which a shifted 2×2 mesh changes r²SCAN's on the same structures. Its own record lists a doubt.", "r²SCAN": 3.58, "r²SCAN+rVV10": 3.71, "PBEsol": 3.85, "RPBE": 3.36}, {"member": "point 1 of an evenly scattered sequence", "note": "One k-point couples the damage to its periodic images, so each method's value includes -0.70 eV, by which a shifted 2×2 mesh changes r²SCAN's on the same structures. Its own record lists a doubt.", "r²SCAN": 6.92, "r²SCAN+rVV10": 7.26, "PBEsol": 7.59, "RPBE": 6.2}], "agreement": {"margin": 0.3, "all methods": {"on_each_member's_sign": {"agree": 3, "disagree": 0}, "on_each_pair's_order": {"agree": 3, "disagree": 0}}, "r²SCAN+rVV10 against r²SCAN": {"on_each_member's_sign": {"agree": 3, "disagree": 0}, "on_each_pair's_order": {"agree": 3, "disagree": 0}, "mean_difference": 0.25, "mean_absolute_difference_as_percent_of_the_mean_size": 4.6, "mean_absolute_difference_in_changes_between_members_as_percent_of_their_mean_size": 6.3}, "PBEsol against r²SCAN": {"on_each_member's_sign": {"agree": 3, "disagree": 0}, "on_each_pair's_order": {"agree": 3, "disagree": 0}, "mean_difference": 0.503, "mean_absolute_difference_as_percent_of_the_mean_size": 9.2, "mean_absolute_difference_in_changes_between_members_as_percent_of_their_mean_size": 12.0}, "RPBE against r²SCAN": {"on_each_member's_sign": {"agree": 3, "disagree": 0}, "on_each_pair's_order": {"agree": 3, "disagree": 0}, "mean_difference": -0.48, "mean_absolute_difference_as_percent_of_the_mean_size": 8.8, "mean_absolute_difference_in_changes_between_members_as_percent_of_their_mean_size": 15.0}}}]}